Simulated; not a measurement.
{"formula": "LaAgSe2", "space_group": "P2_12_12_1", "property": "effective masses", "method": {"name": "r²SCAN+rVV10 without spin–orbit coupling or phonons, as the bare bands' conductivity masses, averaged over each edge's carriers at 300 K", "program": "The DFT code and BoltzTraP2 26.3.1", "known_error": "In our tests against HSE06 with spin–orbit coupling, r²SCAN's mean masses were 8% off for the electrons of 12 semiconductors and 13% off for the holes of nine, which were mostly too light."}, "notes": ["A carrier's mass is the harmonic mean over directions.", "The distance to the next band is the least at one k-point, among the states within 0.1 eV of the edge.", "The remaining notes are on the crystal's structure and ground state.", "r²SCAN+rVV10 puts Cu's and Ag's filled d levels too high, so such a compound's gap is typically 0.6 to 1.1 eV too narrow, and can close."], "structure": {"cell": {"a": 4.542, "b": 6.735, "c": 14.241}, "sites": [["Ag", "4a", 0.0404, 0.1848, 0.126], ["La", "4a", 0.2469, 0.8163, 0.8746], ["Se", "4a", 0.2435, 0.4901, 0.0188], ["Se", "4a", 0.2474, 0.8778, 0.2277]], "relaxed_in": "r²SCAN+rVV10", "starting_structure": "a guess, made by putting other elements into another crystal's structure, and relaxing or resizing it with learned potentials"}, "values": {"electron_mass_mₑ": 1.3, "electron_masses_by_direction_mₑ": {"along a": 0.67, "along b": 1.4, "along c": 6.8}, "electron_density_of_states_mass_mₑ": 2.8, "effective_density_of_conduction_states_at_300_K_per_cm3": 1.2e+20, "conduction_bottom_at": "Γ", "distance_to_the_next_conduction_band_eV": 0.0, "hole_mass_mₑ": 0.78, "hole_masses_by_direction_mₑ": {"along b": 0.61, "along c": 0.82, "along a": 0.99}, "hole_density_of_states_mass_mₑ": 0.77, "effective_density_of_valence_states_at_300_K_per_cm3": 1.7e+19, "valence_top_at": "Γ", "distance_to_the_next_valence_band_eV": 0.19}, "ground_state": {"method": "r²SCAN+rVV10", "program": "dft", "energy_above_hull_meV_per_atom": 70, "magnetic_order": "none"}, "notes_on_the_results": {"notes": ["The remaining notes are on the crystal's structure and ground state.", "Another structure of this formula, one built by analogy with a form of LaCuSe₂, in space group P2_1/c, lies 70 meV per atom below the crystal."]}, "run_times": {"this_property": ["r²SCAN+rVV10 single point with band energies, 6 runs (16 atoms, 24 k-points): from 30 s (bands at 36 k-points) to 1.9 min (bands at 320 k-points) on 16 vCPUs (Intel Xeon), summing to 7.5 min.", "r²SCAN+rVV10 single point with band energies (16 atoms, 24 k-points, bands at 1 k-point): 25 s on 4 vCPUs (Intel Xeon).", "BoltzTraP2, band interpolation and Boltzmann transport (16 atoms, 8 bands, 619 irreducible k-points): 18 s on 4 vCPUs (AMD EPYC).", "Together these used 2.1 vCPU-hours."]}}